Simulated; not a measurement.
{"property": "how strain changes a point defect's energies", "host": "silicon", "formula": "Si", "defect": "B on a site of Si paired with an interstitial Mn", "symbol": "B_Si–Mn_i", "method": "Plane-wave PAW DFT, in a supercell of 256 sites with one k-point away from Γ, Gaussian smearing of 0.01 eV and no symmetry, at 0 K and without vibrations, dispersion or spin–orbit coupling. Each charge starts from its own lowest site, structure and spin, which a search of many sites, rebonded shapes and random moves had found in r²SCAN and HSE06, without strain and with an older build. HSE06 relaxed the atoms to 0.005 eV/Å without strain, and to 0.01 at each strain of the series. DD-r²SCAN and r²SCAN each moved the atoms again, without strain. Each method has its own lattice and elastic constants, and its cutoff's middle is 390 eV in HSE06, 570 eV in DD-r²SCAN and 570 eV in r²SCAN. DD-r²SCAN is a dielectric-dependent global hybrid on r²SCAN, whose 8.5% of exact exchange is the inverse of r²SCAN's optical permittivity. G₀W₀ gives only the slope of the host's gap, on r²SCAN's orbitals and lattice and among 6×6×6 k-points, and warned that its gap or screening isn't converged. Each relaxed cell was searched for lower electronic states, with an open shell's net spin held. A strained one starts from the unstrained structure and magnetic order, so another form may come lower under strain. Dipoles come from the stress less the perfect supercell's, averaged over the defect's own symmetry. Charged formation energies have Kumagai and Oba's correction, with r²SCAN's static permittivity and its slope in the strain. Their dipoles take the band edge's own slope, in place of the program's estimated offset.", "known_error": "Against measurements, and as a share of their mean size, HSE06 missed the volumes of 12 dopants in Si, Ge, GaAs and diamond by 20% on average, the pressure shifts of 16 levels in Si, Ge, GaAs and InP by 19%, and the traceless dipoles of 6 defects in Si and diamond by 26%, with every clear sign right. Most of those levels' shifts are largely the band's own. No other host was checked, and so no oxide or nitride.", "definitions": "Strain and stress are positive in tension. The conventional cell's a lies along x and its b in the plane of x and y, and tensors are listed as xx, yy, zz, yz, xz and xy. The elastic dipole is minus the formation energy's slope in the strain, with the atoms' chemical potentials fixed. The relaxation volume is that energy's slope in the pressure, where 1 Å³ is 6.24 meV/GPa. It's the crystal's change of volume at a fixed number of sites. An atom's listed neighbours are only its nearest, and may leave out bonds that are over about a tenth longer. A charged defect's values depend on where its electrons go, and have the Fermi level tied to the valence band's top unless they name the conduction band. Where a strain splits either edge, dipoles and slopes take its mean, while the series takes the highest valence state and the lowest conduction one. Under biaxial strain the crystal is a film on the named plane with a free face, and under uniaxial stress a bar along the named direction with free sides, both by linear elasticity. Slopes are for the printed orientation under each equivalent plane or direction. The series takes at each sign the one that lowers the energy most, as if the defect could turn. Each charge is oriented and turned by itself, so the difference of two charges' printed slopes needn't be a level's.", "notes": [], "host_crystal": {"space_group": "Fd-3m", "a_b_c_Å": {"HSE06": [5.439, 5.439, 5.439], "DD-r²SCAN": [5.438, 5.438, 5.438], "r²SCAN": [5.444, 5.444, 5.444]}, "volume_per_atom_Å3": {"HSE06": 20.11, "DD-r²SCAN": 20.1, "r²SCAN": 20.17}, "bulk_modulus_GPa": {"HSE06": 98, "DD-r²SCAN": 99, "r²SCAN": 97}, "elastic_constants_in_HSE06_GPa": {"C11": 169, "C12": 63, "C44": 81}, "band_gap_eV": {"HSE06": 1.14, "DD-r²SCAN": 1.13, "r²SCAN": 0.77}, "gap_under_pressure_meV_per_GPa": {"HSE06": -17.8, "DD-r²SCAN": -17.0, "r²SCAN": -17.7, "G₀W₀": -15.4}, "dipole_to_add_per_unit_charge_for_the_conduction_band_in_HSE06_eV": [-1.7, -1.7, -1.7, 0.0, 0.0, 0.0]}, "states": [{"charge": 1, "net_spin_μB": 5, "structure_in_HSE06": {"point_group_within_0.04_Å": "3m", "in_words": "One B has 4 Si at 2.09 to 2.17 Å and 1 Mn at 2.21 Å, and lies on a site of Si, which in the perfect crystal has 4 neighbours at a mean 2.35 Å. One Mn lies between the sites, with 1 B at 2.21 Å and 6 Si at 2.48 to 2.60 Å. The largest moments, in μB, are 3.93 on Mn.", "nearest_atoms_Å": ["B 0.64 -0.64 -0.64", "Mn -0.64 0.64 0.64", "Si 1.84 -1.84 -1.84", "Si 1.96 0.58 0.58", "Si -0.58 0.58 -1.96", "Si -0.58 -1.96 0.58", "Si -2.10 2.10 -0.74", "Si -2.10 -0.74 2.10", "Si 0.74 2.10 2.10"]}, "Bader_charges_and_volumes_in_HSE06": "B -1.27 e and 15.6 Å³; Mn +0.86 e and 11.3 Å³", "elastic_dipole_eV": {"HSE06": [-4.0, -4.0, -4.0, -1.0, 1.0, 1.0], "DD-r²SCAN": [-4.4, -4.4, -4.4, -1.1, 1.1, 1.1], "r²SCAN": [-5.0, -5.0, -5.0, -1.0, 1.0, 1.0]}, "relaxation_volume_Å3": {"HSE06": -6.5, "DD-r²SCAN": -7.2, "r²SCAN": -8.2}, "relaxation_volume_with_the_Fermi_level_at_the_conduction_band_Å3": {"HSE06": -9.3, "DD-r²SCAN": -9.9, "r²SCAN": -11.0}, "slopes_of_the_formation_energy": {"meV_per_%_of_biaxial_strain": {"(0 0 1), (0 1 0), (1 0 0)": {"HSE06": 50, "DD-r²SCAN": 56, "r²SCAN": 63}}, "meV_per_%_of_strain_under_uniaxial_stress": {"[1 1 0], [1 0 1], [0 1 -1]": {"HSE06": 12, "DD-r²SCAN": 15, "r²SCAN": 18}, "[1 -1 0], [1 0 -1], [0 1 1]": {"HSE06": 35, "DD-r²SCAN": 37, "r²SCAN": 40}}}}, {"charge": 0, "net_spin_μB": 4, "structure_in_HSE06": {"point_group_within_0.04_Å": "m", "in_words": "One B has 4 Si at 2.07 to 2.15 Å and 1 Mn at 2.25 Å, and lies on a site of Si, which in the perfect crystal has 4 neighbours at a mean 2.35 Å. One Mn lies between the sites, with 1 B at 2.25 Å and 6 Si at 2.40 to 2.62 Å. The largest moments, in μB, are 3.47 on Mn.", "nearest_atoms_Å": ["B 0.65 -0.66 -0.65", "Mn -0.65 0.66 0.65", "Si 1.85 -1.84 -1.85", "Si -0.55 -1.95 0.55", "Si 1.92 0.58 0.56", "Si -0.56 0.58 -1.93", "Si -2.05 -0.70 2.05", "Si -2.10 2.07 -0.73", "Si 0.73 2.07 2.10"]}, "Bader_charges_and_volumes_in_HSE06": "B -1.33 e and 15.6 Å³; Mn +0.64 e and 11.7 Å³", "elastic_dipole_eV": {"HSE06": [-5.9, -7.0, -5.9, -0.7, 1.1, 0.7], "DD-r²SCAN": [-6.3, -7.4, -6.3, -0.8, 1.1, 0.8], "r²SCAN": [-6.7, -7.8, -6.7, -0.9, 1.0, 0.9]}, "relaxation_volume_Å3": {"HSE06": -10.2, "DD-r²SCAN": -10.8, "r²SCAN": -11.7}, "slopes_of_the_formation_energy": {"meV_per_%_of_biaxial_strain": {"(0 0 1), (1 0 0)": {"HSE06": 85, "DD-r²SCAN": 91, "r²SCAN": 96}, "(0 1 0)": {"HSE06": 66, "DD-r²SCAN": 71, "r²SCAN": 76}}, "meV_per_%_of_strain_under_uniaxial_stress": {"[1 1 0], [0 1 -1]": {"HSE06": 32, "DD-r²SCAN": 34, "r²SCAN": 36}, "[1 -1 0], [0 1 1]": {"HSE06": 47, "DD-r²SCAN": 51, "r²SCAN": 54}, "[1 0 -1]": {"HSE06": 42, "DD-r²SCAN": 45, "r²SCAN": 46}, "[1 0 1]": {"HSE06": 20, "DD-r²SCAN": 22, "r²SCAN": 25}}}}], "levels": [{"transition": "(+1/0)", "above_the_valence_band_eV": {"HSE06": 0.77, "DD-r²SCAN": 0.65, "r²SCAN": 0.37}, "growth_of_its_distance_from_the_valence_band_meV_per_GPa": {"HSE06": -23, "DD-r²SCAN": -22, "r²SCAN": -22}, "growth_of_its_distance_from_the_conduction_band_meV_per_GPa": {"HSE06": 5, "DD-r²SCAN": 5, "r²SCAN": 4}}], "agreement_of_the_methods": "Each of the defect's volumes and slopes has 3 methods. Of the 14 that aren't close to zero, they agree on every sign, and their range is a median 14% of the largest size. They agree on the order of the charges' volumes.", "series_in_HSE06": {"hydrostatic_pressure": {"volume_change_%": [-1.5, 0.0, 1.5], "pressure_GPa": [1.52, 0.0, -1.42], "band_gap_eV": [1.109, 1.136, 1.162], "charge_+1": {"change_in_formation_energy_meV": [-61, 0, 58], "the_same_at_the_conduction_band_meV": [-88, 0, 84], "mean_distance_from_B_to_its_4_nearest_Si_Å": [2.136, 2.15, 2.163], "mean_distance_from_Mn_to_its_1_nearest_B_Å": [2.205, 2.213, 2.22]}, "charge_0": {"change_in_formation_energy_meV": [-96, 0, 91], "mean_distance_from_B_to_its_4_nearest_Si_Å": [2.111, 2.124, 2.137], "mean_distance_from_Mn_to_its_1_nearest_B_Å": [2.244, 2.253, 2.262]}, "(+1/0)_above_the_valence_band_eV": [0.732, 0.766, 0.799]}, "biaxial_strain_on_(0 0 1)_unless_another_is_named": {"strain_%": [-2.0, -1.0, 0.0, 1.0, 2.0], "stress_GPa": [-3.92, -1.9, 0.0, 1.8, 3.49], "volume_change_per_unit_strain": 1.26, "band_gap_eV": [0.89, 1.015, 1.136, 0.965, 0.799], "rise_of_the_valence_top_beyond_its_mean_slope_meV": [97, 46, 0, 86, 169], "what_spin–orbit_coupling_would_add_to_that_rise_meV": [0, 0, 0, -14, -16], "charge_+1": {"change_in_formation_energy_meV": [-10, -6, 0, 134, 263], "the_same_at_the_conduction_band_meV": [-256, -127, 0, -37, -74], "mean_distance_from_B_to_its_4_nearest_Si_Å": [2.126, 2.138, 2.15, 2.161, 2.173], "mean_distance_from_Mn_to_its_1_nearest_B_Å": [2.202, 2.206, 2.213, 2.219, 2.221]}, "charge_0": {"plane": ["(0 0 1)", "(0 0 1)", null, "(0 1 0)", "(0 1 0)"], "change_in_formation_energy_meV": [-192, -94, 0, 62, 117], "mean_distance_from_B_to_its_4_nearest_Si_Å": [2.102, 2.113, 2.124, 2.135, 2.146], "mean_distance_from_Mn_to_its_1_nearest_B_Å": [2.24, 2.247, 2.253, 2.261, 2.267]}, "(+1/0)_above_the_valence_band_eV": [0.584, 0.677, 0.766, 0.694, 0.62]}, "uniaxial_stress_along_[1 1 0]_unless_another_is_named": {"strain_%": [-1.0, 0.0, 1.0], "stress_GPa": [-1.76, 0.0, 1.7], "volume_change_per_unit_strain": 0.59, "band_gap_eV": [1.027, 1.136, 1.048], "rise_of_the_valence_top_beyond_its_mean_slope_meV": [74, 0, 40], "what_spin–orbit_coupling_would_add_to_that_rise_meV": [-13, 0, -5], "charge_+1": {"direction": ["[1 -1 0]", null, "[1 1 0]"], "change_in_formation_energy_meV": [39, 0, 51], "the_same_at_the_conduction_band_meV": [-70, 0, -37], "mean_distance_from_B_to_its_4_nearest_Si_Å": [2.144, 2.15, 2.155], "mean_distance_from_Mn_to_its_1_nearest_B_Å": [2.207, 2.213, 2.212]}, "charge_0": {"direction": ["[1 -1 0]", null, "[1 0 1]"], "change_in_formation_energy_meV": [-51, 0, 17], "mean_distance_from_B_to_its_4_nearest_Si_Å": [2.119, 2.124, 2.13], "mean_distance_from_Mn_to_its_1_nearest_B_Å": [2.247, 2.253, 2.253]}, "(+1/0)_above_the_valence_band_eV": [0.676, 0.766, 0.732]}}, "run_times": ["HSE06 relaxation and search for lower states of the perfect supercell, in the DFT code (256 atoms): 30 s on one H200.", "HSE06 relaxation and search for lower states, in the DFT code, 2 runs (257 atoms): 38 to 60 s each on one H200.", "HSE06 relaxations and searches for lower states under strain of the perfect supercell, in the DFT code, 3 runs (256 atoms): 59 to 105 s each on one H100.", "HSE06 relaxations and searches for lower states under strain of the perfect supercell, in the DFT code, 3 runs (256 atoms): 61 to 65 s each on one H200.", "HSE06 relaxations and searches for lower states under strain, in the DFT code, 2 runs (257 atoms): 243 to 421 s each on one H200.", "DD-r²SCAN relaxation and search for lower states of the perfect supercell, in the DFT code (256 atoms): 62 s on one H200.", "DD-r²SCAN relaxation and search for lower states, in the DFT code, 2 runs (257 atoms): 70 to 94 s each on one H200.", "r²SCAN relaxation and search for lower states of the perfect supercell, in the DFT code (256 atoms): 229 s on 16 vCPUs (AMD EPYC).", "r²SCAN relaxation and search for lower states, in the DFT code, 2 runs (257 atoms): 413 to 441 s each on 16 vCPUs (AMD EPYC, Intel Xeon)."]}